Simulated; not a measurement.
{"formula": "RaSrSiS4", "space_group": "P2_1/m", "property": "orbital make-up of the electronic states", "method": {"name": "r²SCAN+rVV10, with Löwdin's projections of the states", "program": "our DFT code", "known_error": "In our tests on 61 crystals, our DFT code and VASP agreed within 0.05 eV on a centre and 1 point on a share nine times in ten, but another choice of orbitals often changes a share by 10 to 60% of itself, and typically moves a centre by 0.1 eV, or by 0.3 for an early metal's d and 0.7 for a metal's p."}, "notes": ["Our DFT code projects the states on free atoms' orbitals, made orthogonal by Löwdin's method, and our own script averages over energy, so counts and shares are approximate.", "A shell's centre is the mean energy of the middle 80% of its filled states, over all its element's atoms, and its marks are the means around their 10% and 90% points. Its count includes its share of the bonds, so a formally empty shell has one too.", "Energies are from the valence-band top, and states are counted down to −17 eV. A shell may have gaps between its marks, so its centre is a mean and needn't be a level. Weight in a distant band can pull a mark far out, and the centre too.", "The shares of the highest filled and the lowest empty state are means over any states that are degenerate with them. Those within 0.3 eV can differ, since a flatter band nearby can outweigh that state.", "The rest of the states lies in shells that aren't named, such as most elements' outer s, or in no orbital, as between the atoms. Most metals' empty p shells aren't projected on, so their neighbours' counts and shares take in part of that weight.", "The empty d shells of Ra and Sr are projected on for the shares, and not for the counts.", "The d shells of Ra and Sr are wide enough to take in part of the neighbours' states, so their weight in the filled states can be too high.", "The values leave out spin–orbit coupling.", "The remaining notes are on the crystal's structure and ground state.", "Nearly all the compounds of Ra from which the hull is built are copies of like elements' compounds, so a missing competing phase is likelier than usual.", "The gap in r²SCAN+rVV10 is typically 20 to 30% too narrow, by our tests."], "structure": {"cell": {"a": 6.489, "b": 6.751, "c": 8.856, "beta": 109.45}, "sites": [["Ra", "2e", 0.2031, 0.25, 0.4181], ["Sr", "2e", 0.2856, 0.25, 0.9578], ["Si", "2e", 0.7014, 0.25, 0.7999], ["S", "2e", 0.8747, 0.25, 0.0489], ["S", "2e", 0.9043, 0.25, 0.6544], ["S", "4f", 0.4921, 0.5001, 0.7466]], "relaxed_in": "r²SCAN+rVV10", "starting_structure": "a guess, made by putting other elements into another crystal's structure, with its cell estimated from like compounds, by learned potentials and a fit to DFT's volumes"}, "values": {"filled_shells": {"Si 3p": {"electrons_per_atom": 2.3, "centre_eV": null, "lower_mark_eV": null, "upper_mark_eV": -3.0}, "S 3p": {"electrons_per_atom": 5.1, "centre_eV": -1.7, "lower_mark_eV": -4.3, "upper_mark_eV": -0.4}}, "shares_within_0.3_eV_of_the_valence_band_top_percent": {"S 3p": 93, "Sr 4d": 3, "Ra 6d": 2, "the rest": 2}, "shares_within_0.3_eV_of_the_conduction_band_bottom_percent": {"Ra 6d": 43, "Sr 4d": 18, "S 3p": 9, "Si 3p": 8, "the rest": 23}, "shares_of_the_highest_filled_state_percent": {"S 3p": 96, "Ra 6d": 1, "the rest": 3}, "shares_of_the_lowest_empty_state_percent": {"Ra 6d": 42, "Sr 4d": 24, "S 3p": 8, "Si 3p": 5, "the rest": 21}}, "ground_state": {"method": "r²SCAN+rVV10", "program": "our DFT code", "energy_above_hull_meV_per_atom": 0, "magnetic_order": "none"}, "notes_on_the_results": {"notes": ["Part of Si 3p lies far down, among the s bands, which pull its lower mark down to −12.0 eV, and can pull its centre too, which comes out at −6.57 eV, so neither is given as a value."]}, "run_times": {"this_property": ["Our DFT code, r²SCAN+rVV10 single point with density of states, 2 runs (14 atoms, 48 k-points, 504-point k-mesh for the density of states): 20 to 65 s each on 16 vCPUs.", "Of these, the runs added for the analysis of the shells (methods run: r²SCAN+rVV10) used 5.3 vCPU-minutes.", "Of these, the runs added for the analysis of the band edges (methods run: r²SCAN+rVV10) used 17 vCPU-minutes.", "A calculation may also rest on runs that weren't added for it."]}}